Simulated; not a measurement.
{"material": "I4/mmm Sr₃Ti₂O₇(001) on Imma Zn₂SnO₄(001) [spinel (100)]", "family": "junctions of semiconductors and insulators", "design": {"substrate": "Zn2SnO4", "film": "Sr3Ti2O7", "fit": 1}, "method": "One abrupt interface between two stoichiometric slabs in vacuum, at 0 K, with the film strained to the substrate. Indices are on the axes of each space group's standard setting. Each crystal was relaxed beforehand in r²SCAN+rVV10 in VASP. The learned potential PET-MAD ranked its faces and endings, and with D3 chose the arrangement, and but for magnetic metals and some other magnets set the film's thinning and inner displacements and each slab's far face, which DFT holds as they are. r²SCAN+rVV10 in our DFT code (PAW, 480 eV, dipole correction) relaxed up to 6 Å on each side of the interface, and the same atoms of each slab alone, for up to three pairs of endings. The values are those of the pair with the highest work of separation less the cost of its two cuts, which is the potential's less what the bare slabs gain in DFT. Band edges are those of the unstrained bulk crystals in HSE06, plus any spin–orbit shift from r²SCAN in VASP, lined up by the atoms' potentials in each slab's middle, and followed to the interface along any field there.", "check_against_measurements": {"summary": "The valence offsets were compared with published measurements on 103 pairs, whatever face was measured, and the conduction offsets on 40, many of them derived from measured gaps. They were 0.91 and 0.93 eV off (root mean square). Half of the valence offsets were within 0.38 eV, but 19 missed by over 1 eV, and the worst by 3.9 eV. Sorted afterwards, those with a face that is said to be made neutral by a partly filled plane, or with a warning of a field, did no better than predicting no change, and those with a gap of over 6 eV were about 1.2 eV off. The work and the dipole are unchecked. About a fifth of the library was added after this comparison: most of its magnets, ordered alloys and semimetals, every crystal of over 24 atoms, and those with Pr, Nd or a noble gas.", "properties": {"valence offset": {"bar": "missed, with a mean error in a change of 0.92 eV, against a bar of 0.35 and 1.76 for predicting no change", "least_change_taken_as_resolved": "0.95 eV"}, "conduction offset": {"bar": "missed, with a mean error in a change of 0.70 eV, against a bar of 0.35 and 1.42 for predicting no change", "least_change_taken_as_resolved": "0.95 eV"}}}, "known_limit": "Our DFT code often warns that a k-mesh, which is shifted off Γ, lacks the crystal's symmetry. For 107 bulk crystals with that warning, the HSE06 gaps were within 0.1 eV of VASP's. Its effect on the slabs is untested.", "warnings": ["Zn₂SnO₄ is a small ordered cell, which stands for a crystal whose mixed atoms are usually disordered. Its gap and band edges may differ from a random one's by a few tenths of an eV.", "Nothing tests how far the two crystals would react in time, or whether this interface could be grown. Other faces, endings or oxygen contents can give very different values."], "substrate": {"formula": "Zn2SnO4", "space_group": "Imma", "lattice_lengths_A": [5.984, 6.236, 8.66], "face": "(001)", "cells_in_the_ending": 1, "outer_planes_before_relaxing": "Zn, Zn₂O₄ at 0.9 Å, Zn at 1.9 Å", "on_the_relaxed_bare_face": "each element's outermost atom lies at a depth of 0.0 Å for Zn, 0.0 Å for O and 2.5 Å for Sn", "hse06_gap_eV": 2.82, "r2scan_rvv10_gap_without_spin_orbit_coupling_eV": 1.53, "spin_orbit_coupling_included": true, "bare_ionisation_energy_eV": 6.91, "bare_electron_affinity_eV": 4.09}, "film": {"formula": "Sr3Ti2O7", "space_group": "I4/mmm", "lattice_lengths_A": [3.896, 3.896, 20.329], "face": "(001)", "cells_in_the_ending": 1, "outer_planes_before_relaxing": "SrO, TiO₂ at 2.0 Å", "on_the_relaxed_bare_face": "each element's outermost atom lies at a depth of 0.0 Å for O, 0.2 Å for Sr and 1.9 Å for Ti", "note": "The lattice lengths are the unstrained crystal's, and the bare levels the strained film's.", "hse06_gap_eV": 3.45, "r2scan_rvv10_gap_without_spin_orbit_coupling_eV": 2.35, "spin_orbit_coupling_included": true, "bare_ionisation_energy_eV": 4.69, "bare_electron_affinity_eV": 1.23}, "fit": "5 cells of Sr₃Ti₂O₇(001) on 2 of Zn₂SnO₄(001), with [120] along [110], in 74.6 Å² and 288 atoms; the film is strained by +1.2% and −2.9% in the plane and +0.8% along its normal", "values": {"valence_offset_eV": 0.1, "conduction_offset_eV": 0.74, "work_of_separation_J_per_m2": 1.43, "shortest_distance_across_A": 1.94, "interface_dipole_eV": -2.12, "alignment": "between types I and II, as the two valence edges are nearly level"}, "standard_errors": {}, "definitions": {"valence_offset_eV": "The film's valence edge less the substrate's.", "conduction_offset_eV": "The film's conduction edge less the substrate's.", "work_of_separation_J_per_m2": "The energy to part the interface into two relaxed slabs, with the film still strained.", "shortest_distance_across_A": "The shortest distance between an atom of the substrate and one of the film.", "interface_dipole_eV": "How far joining raises the film's levels against the substrate's, from where a common vacuum level puts them."}, "search": ["the learned potential PET-MAD, with D3's dispersion, relaxed 32 placings of 2 pairs of endings, and has a work of separation of 1.51 J/m² for this one", "Zn₂SnO₄ ends, before relaxing and in one cell of its face, in Zn, Zn₂O₄ at 0.9 Å, Zn at 1.9 Å", "Sr₃Ti₂O₇ ends, before relaxing and in one cell of its face, in SrO, TiO₂ at 2.0 Å", "Zn₂SnO₄'s indices are on its ordered cell's axes, and its (001) is the (100) face of its parent spinel"], "other_endings": ["in the same DFT with Zn₂SnO₄ ending in Sn₂O₄, Zn at 1.2 Å, Zn₂O₄ at 2.2 Å, which ranks 0.24 J/m² behind: valence offset +0.00 eV, conduction offset +0.63 eV, dipole −2.08 eV and work of separation 1.21 J/m², with a bare ionisation energy of 6.77 eV for Zn₂SnO₄ and O–Sn nearest across (its joined cell's furthest atom, of Sn, moved 0.45 Å; less sure, for states deep in a bare slab's gap)"], "bonding": "shortest distance across 1.94 Å (O–Zn, the film's atom first); contacts within 1.17 times their covalent radii and 0.7 Å of both atoms' shortest: O–Zn 5.4 per nm² at 1.94–2.02 Å, Sr–O 8.0 per nm² at 2.62–2.79 Å, Sr–Zn 2.7 per nm² at 3.06 Å", "structure": {"cell_A": [[5.984, 6.236, 0.0], [-5.984, 6.236, 0.0], [0.0, 0.0, 57.6]], "symbols": "O O Sn Sn O O Zn O O Zn Zn O O Zn O O Sn Sn O O Zn O O Zn Zn O O Zn O O Sn Sn O O Zn O O Zn Zn O O Zn O O Sn Sn O O Zn O O Zn Zn O O Zn O O Sn Sn O O Zn O O Zn Zn O O Zn O O Sn Sn O O Zn O O Zn Zn O O Zn O O Sn Sn O O Zn O O Zn Zn O O Zn O O Sn Sn O O Zn O O Zn Zn O O Zn O O Sn Sn O O Zn O O Zn Zn O O Zn O O Sn Sn O O Zn O O Zn Zn O O Zn O O Sn Sn O O Zn O O Zn Zn O O Zn O O Sn Sn O O Zn O O Zn Zn O O Zn O Sr Ti O O Sr O O O Ti Sr O O Sr Ti O O Sr O O O Ti Sr O O Sr Ti O O Sr O O O Ti Sr O O Sr Ti O O Sr O O O Ti Sr O O Sr Ti O O Sr O O O Ti Sr O O Sr Ti O O Sr O O O Ti Sr O O Sr Ti O O Sr O O O Ti Sr O O Sr Ti O O Sr O O O Ti Sr O O Sr Ti O O Sr O O O Ti Sr O O Sr Ti O O Sr O O O Ti Sr O", "substrate_atoms": 168, "positions_from_the_learned_potential_A": [[-1.34, 10.91, 6.62], [1.34, 4.68, 6.62], [-0.0, 12.47, 6.83], [-0.0, 3.12, 6.83], [1.32, 1.56, 6.69], [-1.32, 7.79, 6.68], [2.99, 4.67, 7.8], [-0.0, 0.1, 8.84], [-0.0, 3.01, 8.84], [-4.46, 7.79, 8.83], [-1.53, 7.79, 8.83], [-3.0, 9.27, 8.95], [-3.0, 6.32, 8.95], [-0.0, 4.68, 9.86], [-4.38, 7.79, 11.0], [-1.6, 7.79, 11.0], [-2.99, 9.35, 11.0], [-2.99, 6.24, 11.0], [4.38, 4.68, 11.04], [1.6, 4.68, 11.04], [0.0, 1.56, 12.23], [2.99, 3.22, 13.04], [2.99, 6.13, 13.04], [-1.5, 10.91, 13.17], [1.5, 4.68, 13.17], [0.0, 6.13, 13.3], [0.0, 3.22, 13.3], [-2.99, 7.79, 14.11], [-1.4, 10.91, 15.33], [1.4, 4.68, 15.33], [-5.98, 6.24, 15.34], [0.0, 3.12, 15.34], [1.4, 1.56, 15.34], [-1.4, 7.79, 15.34], [2.99, 4.68, 16.56], [0.0, 0.11, 17.37], [0.0, 3.01, 17.37], [-4.49, 7.79, 17.5], [-1.5, 7.79, 17.5], [-2.99, 9.25, 17.63], [-2.99, 6.34, 17.63], [0.0, 4.68, 18.44], [-4.39, 7.79, 19.66], [-1.59, 7.79, 19.66], [-2.99, 9.35, 19.67], [-2.99, 6.24, 19.67], [4.39, 4.68, 19.67], [1.59, 4.68, 19.67], [0.0, 1.56, 20.89], [2.99, 3.22, 21.7], [2.99, 6.13, 21.7], [-1.5, 10.91, 21.83], [1.5, 4.68, 21.83], [0.0, 6.13, 21.96], [0.0, 3.22, 21.96], [-2.99, 7.79, 22.77], [-1.4, 10.91, 23.99], [1.4, 4.68, 23.99], [-5.98, 6.24, 24.0], [0.0, 3.12, 24.0], [1.4, 1.56, 24.0], [-1.4, 7.79, 24.0], [2.99, 4.68, 25.22], [0.02, 0.12, 26.03], [-0.02, 3.0, 26.03], [-4.46, 7.73, 26.14], [-1.48, 7.72, 26.16], [-2.95, 9.18, 26.17], [-2.96, 6.28, 26.4], [-0.15, 4.66, 27.06], [-4.32, 7.8, 28.27], [-1.54, 7.77, 28.4], [-2.91, 9.35, 28.16], [-2.93, 6.22, 28.48], [4.4, 4.74, 28.08], [1.58, 4.62, 28.08], [0.0, 1.56, 29.32], [3.17, 3.4, 30.15], [2.81, 5.95, 30.15], [-1.26, 10.91, 30.05], [1.27, 4.68, 30.05], [-0.1, 5.94, 30.74], [0.42, 2.96, 30.68], [-3.76, 8.27, 31.02], [-1.34, 4.68, 6.62], [1.34, 10.91, 6.62], [-0.0, 6.23, 6.83], [-0.0, 9.36, 6.83], [1.32, 7.79, 6.69], [-1.32, 1.56, 6.68], [-2.99, 4.67, 7.8], [-0.0, 6.34, 8.84], [-0.0, 9.25, 8.84], [1.52, 7.79, 8.83], [4.45, 7.79, 8.83], [2.99, 9.27, 8.95], [2.99, 6.32, 8.95], [-0.0, 10.91, 9.86], [1.6, 7.79, 11.0], [4.38, 7.79, 11.0], [2.99, 9.35, 11.0], [2.99, 6.24, 11.0], [-1.6, 4.68, 11.04], [-4.38, 4.68, 11.04], [0.0, 7.79, 12.23], [-2.99, 3.22, 13.04], [-2.99, 6.13, 13.04], [-1.5, 4.68, 13.17], [-4.49, 4.68, 13.17], [0.0, 12.37, 13.3], [0.0, 9.46, 13.3], [2.99, 7.79, 14.11], [-1.4, 4.68, 15.33], [1.4, 10.91, 15.33], [0.0, 6.24, 15.34], [0.0, 9.35, 15.34], [1.4, 7.79, 15.34], [-1.4, 1.56, 15.34], [-2.99, 4.68, 16.56], [0.0, 6.34, 17.37], [0.0, 9.25, 17.37], [1.5, 7.79, 17.5], [-1.5, 1.56, 17.5], [2.99, 9.25, 17.63], [2.99, 6.34, 17.63], [0.0, 10.91, 18.44], [1.59, 7.79, 19.66], [4.39, 7.79, 19.66], [-2.99, 3.12, 19.67], [2.99, 6.24, 19.67], [-1.59, 4.68, 19.67], [-4.39, 4.68, 19.67], [0.0, 7.79, 20.89], [-2.99, 3.22, 21.7], [-2.99, 6.13, 21.7], [-1.5, 4.68, 21.83], [-4.49, 4.68, 21.83], [0.0, 12.37, 21.96], [0.0, 9.46, 21.96], [2.99, 7.79, 22.77], [-1.4, 4.68, 23.99], [1.4, 10.91, 23.99], [0.0, 6.24, 24.0], [0.0, 9.35, 24.0], [1.4, 7.79, 24.0], [-1.4, 1.56, 24.0], [-2.99, 4.68, 25.22], [0.0, 6.34, 26.04], [0.0, 9.25, 26.04], [1.48, 7.87, 26.16], [-1.53, 1.62, 26.14], [2.96, 9.31, 26.4], [2.95, 6.41, 26.17], [0.15, 10.93, 27.06], [1.55, 7.82, 28.4], [4.33, 7.79, 28.27], [2.93, 9.37, 28.48], [2.91, 6.24, 28.16], [-1.59, 4.63, 28.51], [-4.39, 4.72, 28.51], [0.0, 7.8, 29.88], [-2.69, 2.95, 30.55], [-3.29, 6.4, 30.55], [-1.2, 4.25, 30.87], [-4.78, 5.11, 30.87], [5.56, 6.4, 30.68], [0.11, 9.65, 30.73], [3.76, 7.32, 31.02], [-2.39, 6.54, 50.98], [2.4, 2.81, 50.79], [1.2, 5.31, 49.06], [-4.19, 7.16, 49.02], [-1.79, 8.41, 49.03], [2.4, 2.81, 47.03], [1.2, 5.3, 47.04], [3.0, 4.67, 45.1], [0.6, 3.43, 45.09], [1.2, 5.3, 45.07], [2.4, 2.81, 43.28], [1.2, 5.3, 43.1], [2.4, 2.8, 40.79], [1.2, 5.3, 40.61], [2.4, 2.81, 38.82], [-1.79, 8.41, 38.79], [-4.18, 7.17, 38.79], [1.2, 5.31, 36.82], [2.36, 2.85, 36.81], [0.61, 3.43, 34.75], [3.0, 4.67, 34.71], [2.4, 2.82, 34.82], [1.13, 5.5, 32.98], [-3.48, 8.77, 32.88], [1.2, 5.29, 50.98], [0.01, 7.8, 50.79], [-1.19, 10.3, 49.06], [-0.6, 5.92, 49.02], [1.8, 7.17, 49.03], [0.01, 7.8, 47.03], [-1.19, 10.29, 47.04], [0.6, 9.66, 45.1], [-1.79, 8.42, 45.09], [-1.19, 10.29, 45.07], [0.0, 7.79, 43.28], [-1.19, 10.29, 43.1], [0.0, 7.79, 40.79], [-1.19, 10.29, 40.61], [0.0, 7.79, 38.82], [1.8, 7.17, 38.79], [-0.59, 5.92, 38.79], [-1.19, 10.29, 36.82], [0.01, 7.79, 36.89], [-1.8, 8.41, 34.97], [0.6, 9.67, 34.92], [0.0, 7.81, 34.89], [-1.12, 10.11, 32.98], [0.0, 7.79, 33.05], [2.4, 9.04, 50.98], [-4.78, 5.31, 50.79], [0.01, 1.57, 49.06], [0.6, 9.66, 49.02], [-2.99, 4.67, 49.03], [-4.78, 5.3, 47.03], [0.01, 1.55, 47.04], [-4.18, 7.17, 45.1], [5.39, 5.92, 45.09], [0.0, 1.56, 45.07], [-4.78, 5.3, 43.28], [0.01, 1.56, 43.1], [-4.78, 5.3, 40.79], [0.0, 1.56, 40.61], [-4.78, 5.3, 38.82], [-2.99, 4.67, 38.79], [0.6, 9.66, 38.79], [0.01, 1.57, 36.83], [-4.83, 5.31, 36.84], [5.37, 5.9, 34.74], [-4.21, 7.16, 34.91], [-4.78, 5.33, 34.85], [0.0, 1.57, 33.02], [-4.68, 5.24, 32.9], [0.01, 1.55, 50.98], [-1.19, 4.06, 50.79], [-2.39, 6.55, 49.06], [-1.79, 2.17, 49.02], [0.6, 3.42, 49.03], [-1.19, 4.06, 47.03], [-2.39, 6.54, 47.04], [-0.59, 5.92, 45.1], [-2.99, 4.68, 45.09], [-2.39, 6.55, 45.07], [-1.19, 4.05, 43.28], [-2.39, 6.55, 43.1], [-1.19, 4.05, 40.79], [-2.39, 6.55, 40.61], [-1.19, 4.05, 38.82], [0.6, 3.43, 38.79], [-1.79, 2.18, 38.79], [-2.39, 6.55, 36.82], [-1.15, 4.03, 36.84], [-2.99, 4.66, 34.95], [-0.59, 5.9, 34.92], [-1.2, 4.05, 34.85], [-2.3, 6.48, 33.0], [-1.3, 4.1, 32.9], [-1.19, 10.28, 50.98], [3.6, 6.55, 50.79], [2.4, 9.05, 49.06], [3.0, 4.67, 49.02], [5.39, 5.92, 49.03], [3.6, 6.55, 47.03], [2.4, 9.04, 47.04], [-1.79, 2.18, 45.1], [1.8, 7.17, 45.09], [2.4, 9.04, 45.07], [3.59, 6.55, 43.28], [2.4, 9.04, 43.1], [3.6, 6.55, 40.79], [2.4, 9.04, 40.61], [3.59, 6.55, 38.82], [5.39, 5.92, 38.79], [3.0, 4.68, 38.79], [2.39, 9.05, 36.82], [3.64, 6.49, 36.81], [1.8, 7.15, 34.97], [-1.76, 2.18, 34.92], [3.59, 6.57, 34.83], [2.3, 9.12, 33.0], [3.49, 6.81, 32.88]], "relaxed_positions_A": [[-1.34, 10.91, 6.62], [1.34, 4.68, 6.62], [-0.0, 12.47, 6.83], [-0.0, 3.12, 6.83], [1.32, 1.56, 6.69], [-1.32, 7.79, 6.68], [2.99, 4.67, 7.8], [-0.0, 0.1, 8.84], [-0.0, 3.01, 8.84], [-4.46, 7.79, 8.83], [-1.53, 7.79, 8.83], [-3.0, 9.27, 8.95], [-3.0, 6.32, 8.95], [-0.0, 4.68, 9.86], [-4.38, 7.79, 11.0], [-1.6, 7.79, 11.0], [-2.99, 9.35, 11.0], [-2.99, 6.24, 11.0], [4.38, 4.68, 11.04], [1.6, 4.68, 11.04], [0.0, 1.56, 12.23], [2.99, 3.22, 13.04], [2.99, 6.13, 13.04], [-1.5, 10.91, 13.17], [1.5, 4.68, 13.17], [0.0, 6.13, 13.3], [0.0, 3.22, 13.3], [-2.99, 7.79, 14.11], [-1.4, 10.91, 15.33], [1.4, 4.68, 15.33], [-5.98, 6.24, 15.34], [0.0, 3.12, 15.34], [1.4, 1.56, 15.34], [-1.4, 7.79, 15.34], [2.99, 4.68, 16.56], [0.0, 0.11, 17.37], [0.0, 3.01, 17.37], [-4.49, 7.79, 17.5], [-1.5, 7.79, 17.5], [-2.99, 9.25, 17.63], [-2.99, 6.34, 17.63], [0.0, 4.68, 18.44], [-4.39, 7.79, 19.66], [-1.59, 7.79, 19.66], [-2.99, 9.35, 19.67], [-2.99, 6.24, 19.67], [4.39, 4.68, 19.67], [1.59, 4.68, 19.67], [0.0, 1.56, 20.89], [2.99, 3.22, 21.7], [2.99, 6.13, 21.7], [-1.5, 10.91, 21.83], [1.5, 4.68, 21.83], [0.0, 6.13, 21.96], [0.0, 3.22, 21.96], [-2.99, 7.79, 22.77], [-1.4, 10.91, 23.99], [1.4, 4.68, 23.99], [-5.98, 6.24, 24.0], [0.0, 3.12, 24.0], [1.4, 1.56, 24.0], [-1.4, 7.79, 24.0], [2.99, 4.68, 25.22], [0.02, 0.12, 26.02], [-0.02, 3.0, 26.02], [-4.45, 7.73, 26.14], [-1.48, 7.71, 26.17], [-2.95, 9.18, 26.17], [-2.96, 6.28, 26.4], [-0.15, 4.66, 27.06], [-4.33, 7.8, 28.26], [-1.54, 7.77, 28.39], [-2.91, 9.35, 28.16], [-2.93, 6.22, 28.49], [4.4, 4.73, 28.08], [1.58, 4.62, 28.08], [-0.0, 1.56, 29.32], [3.18, 3.4, 30.14], [2.8, 5.96, 30.14], [-1.25, 10.9, 30.05], [1.25, 4.69, 30.05], [-0.11, 5.94, 30.74], [0.42, 2.95, 30.67], [-3.76, 8.28, 31.04], [-1.34, 4.68, 6.62], [1.34, 10.91, 6.62], [-0.0, 6.23, 6.83], [-0.0, 9.36, 6.83], [1.32, 7.79, 6.69], [-1.32, 1.56, 6.68], [-2.99, 4.67, 7.8], [-0.0, 6.34, 8.84], [-0.0, 9.25, 8.84], [1.52, 7.79, 8.83], [4.45, 7.79, 8.83], [2.99, 9.27, 8.95], [2.99, 6.32, 8.95], [-0.0, 10.91, 9.86], [1.6, 7.79, 11.0], [4.38, 7.79, 11.0], [2.99, 9.35, 11.0], [2.99, 6.24, 11.0], [-1.6, 4.68, 11.04], [-4.38, 4.68, 11.04], [0.0, 7.79, 12.23], [-2.99, 3.22, 13.04], [-2.99, 6.13, 13.04], [-1.5, 4.68, 13.17], [-4.49, 4.68, 13.17], [0.0, 12.37, 13.3], [0.0, 9.46, 13.3], [2.99, 7.79, 14.11], [-1.4, 4.68, 15.33], [1.4, 10.91, 15.33], [0.0, 6.24, 15.34], [0.0, 9.35, 15.34], [1.4, 7.79, 15.34], [-1.4, 1.56, 15.34], [-2.99, 4.68, 16.56], [0.0, 6.34, 17.37], [0.0, 9.25, 17.37], [1.5, 7.79, 17.5], [-1.5, 1.56, 17.5], [2.99, 9.25, 17.63], [2.99, 6.34, 17.63], [0.0, 10.91, 18.44], [1.59, 7.79, 19.66], [4.39, 7.79, 19.66], [-2.99, 3.12, 19.67], [2.99, 6.24, 19.67], [-1.59, 4.68, 19.67], [-4.39, 4.68, 19.67], [0.0, 7.79, 20.89], [-2.99, 3.22, 21.7], [-2.99, 6.13, 21.7], [-1.5, 4.68, 21.83], [-4.49, 4.68, 21.83], [0.0, 12.37, 21.96], [0.0, 9.46, 21.96], [2.99, 7.79, 22.77], [-1.4, 4.68, 23.99], [1.4, 10.91, 23.99], [0.0, 6.24, 24.0], [0.0, 9.35, 24.0], [1.4, 7.79, 24.0], [-1.4, 1.56, 24.0], [-2.99, 4.68, 25.22], [-0.0, 6.34, 26.03], [0.0, 9.26, 26.03], [1.48, 7.88, 26.17], [-1.53, 1.63, 26.14], [2.96, 9.31, 26.4], [2.95, 6.41, 26.17], [0.15, 10.93, 27.06], [1.55, 7.82, 28.39], [4.33, 7.79, 28.26], [2.93, 9.37, 28.49], [2.91, 6.24, 28.16], [-1.6, 4.63, 28.49], [-4.39, 4.72, 28.49], [0.0, 7.79, 29.88], [-2.7, 2.95, 30.54], [-3.29, 6.4, 30.54], [-1.21, 4.24, 30.9], [-4.78, 5.11, 30.9], [5.56, 6.4, 30.67], [0.11, 9.65, 30.74], [3.76, 7.31, 31.04], [-2.39, 6.54, 51.0], [2.4, 2.81, 50.81], [1.2, 5.31, 49.08], [-4.19, 7.16, 49.04], [-1.79, 8.41, 49.05], [2.4, 2.81, 47.05], [1.2, 5.3, 47.07], [3.0, 4.67, 45.12], [0.6, 3.43, 45.12], [1.2, 5.3, 45.09], [2.4, 2.81, 43.3], [1.2, 5.3, 43.12], [2.4, 2.81, 40.81], [1.2, 5.3, 40.63], [2.4, 2.81, 38.84], [-1.79, 8.42, 38.81], [-4.19, 7.17, 38.81], [1.19, 5.31, 36.84], [2.36, 2.85, 36.82], [0.61, 3.43, 34.76], [2.99, 4.67, 34.73], [2.4, 2.81, 34.85], [1.14, 5.48, 33.0], [-3.49, 8.78, 32.89], [1.2, 5.29, 51.0], [0.0, 7.8, 50.81], [-1.19, 10.3, 49.08], [-0.6, 5.92, 49.04], [1.8, 7.17, 49.05], [0.0, 7.8, 47.05], [-1.19, 10.29, 47.07], [0.6, 9.66, 45.12], [-1.79, 8.42, 45.12], [-1.19, 10.29, 45.09], [0.0, 7.8, 43.3], [-1.19, 10.29, 43.12], [0.0, 7.79, 40.81], [-1.2, 10.29, 40.63], [0.0, 7.79, 38.84], [1.8, 7.17, 38.81], [-0.6, 5.92, 38.81], [-1.19, 10.29, 36.84], [0.0, 7.79, 36.9], [-1.8, 8.41, 34.98], [0.59, 9.67, 34.93], [0.0, 7.81, 34.9], [-1.13, 10.12, 33.0], [0.0, 7.79, 33.06], [2.4, 9.04, 51.0], [-4.78, 5.31, 50.81], [0.0, 1.57, 49.08], [0.6, 9.66, 49.04], [-2.99, 4.67, 49.05], [-4.78, 5.3, 47.05], [0.0, 1.56, 47.07], [-4.19, 7.17, 45.12], [5.39, 5.92, 45.12], [0.0, 1.56, 45.09], [-4.79, 5.3, 43.3], [0.0, 1.56, 43.12], [-4.78, 5.3, 40.81], [0.0, 1.56, 40.63], [-4.79, 5.3, 38.84], [-2.99, 4.67, 38.81], [0.6, 9.67, 38.81], [0.0, 1.57, 36.85], [-4.83, 5.32, 36.85], [5.37, 5.9, 34.75], [-4.22, 7.16, 34.93], [-4.78, 5.32, 34.88], [0.0, 1.56, 33.05], [-4.68, 5.24, 32.91], [0.0, 1.55, 51.0], [-1.19, 4.06, 50.81], [-2.39, 6.56, 49.08], [-1.79, 2.18, 49.04], [0.6, 3.43, 49.05], [-1.19, 4.06, 47.05], [-2.39, 6.54, 47.07], [-0.6, 5.92, 45.12], [-2.99, 4.68, 45.12], [-2.39, 6.55, 45.09], [-1.2, 4.05, 43.3], [-2.39, 6.55, 43.12], [-1.19, 4.05, 40.81], [-2.39, 6.55, 40.63], [-1.2, 4.05, 38.84], [0.6, 3.43, 38.81], [-1.79, 2.18, 38.81], [-2.39, 6.55, 36.84], [-1.15, 4.03, 36.85], [-2.99, 4.67, 34.96], [-0.59, 5.9, 34.93], [-1.2, 4.05, 34.88], [-2.3, 6.48, 33.03], [-1.3, 4.1, 32.91], [-1.19, 10.28, 51.0], [3.59, 6.56, 50.81], [2.4, 9.05, 49.08], [2.99, 4.67, 49.04], [5.39, 5.92, 49.05], [3.59, 6.55, 47.05], [2.4, 9.04, 47.07], [-1.79, 2.18, 45.12], [1.8, 7.17, 45.12], [2.4, 9.04, 45.09], [3.59, 6.55, 43.3], [2.4, 9.04, 43.12], [3.59, 6.55, 40.81], [2.4, 9.04, 40.63], [3.59, 6.55, 38.84], [5.39, 5.92, 38.81], [2.99, 4.68, 38.81], [2.39, 9.05, 36.85], [3.63, 6.49, 36.82], [1.8, 7.15, 34.98], [-1.77, 2.18, 34.93], [3.59, 6.57, 34.86], [2.3, 9.11, 33.03], [3.49, 6.8, 32.88]], "largest_force_eV_per_A": 0.027}, "run_times": ["structure search with the learned potential PET-MAD and D3 (288 atoms): 972 s on 16 vCPUs (AMD EPYC).", "r²SCAN+rVV10 potentials and edges of a bulk crystal in our DFT code, 2 runs (12 to 14 atoms): 9 to 10 s each on 16 vCPUs (AMD EPYC).", "HSE06 band edges of a bulk crystal in our DFT code, 2 runs (12 to 14 atoms): 14 to 15 s each on 16 vCPUs (AMD EPYC).", "r²SCAN+rVV10 relaxation of a slab in our DFT code, 5 runs (120 to 288 atoms): 92 to 1,363 s each on 16 vCPUs (AMD EPYC, Intel Xeon).", "r²SCAN+rVV10 single point of a slab in our DFT code, 2 runs (288 atoms): 894 to 975 s each on 60 vCPUs (Intel Xeon).", "r²SCAN+rVV10 single point of a slab in our DFT code, 3 runs (120 to 168 atoms): 255 to 362 s each on 16 vCPUs (AMD EPYC, Intel Xeon)."]}